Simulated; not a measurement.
{"series": "Selective deposition: each precursor on a layer of BuPO₃H₂ [butylphosphonic acid] on hydroxylated monoclinic ZrO₂(-111), with 4.5 bridging OH per nm²", "what_changes": "the precursor", "about": "These values are gathered from the members' own records, and the series may have further members that aren't given here. A pair of members is compared in the methods that have both. The methods disagree on it if two put it in opposite orders, each by more than any stated margin, and it's otherwise too close to tell if one is within that margin. Signs are counted likewise. A percentage is null where the mean size is within the margin. Agreement between methods doesn't show that they're right.", "quantities": [{"quantity": "the whole precursor's adsorption energy on the full layer, in eV", "methods_and_checks": ["Plane-wave PAW DFT on slabs in the DFT code. Learned potentials proposed the structures, r²SCAN+rVV10 converged them, and any other method is a single point on those. Energies have no zero-point terms. Each member has the fastest of its searched reactions, by transition-state theory at 250 °C and 10 Pa, so the sort can change along the series. A product can fall back until its by-product leaves, or until a further step uses it up, which is assumed to take a second. An H atom that splits off an arriving molecule on a metal is assumed not to return. The layer is one packing in a small periodic cell, on an ideal slab, and a missing molecule repeats in every cell. A real layer has a range of gaps, and boundaries and dirt, and can spread aside to make room. A co-reactant can also change it, as by hydrolysing a silane's remaining ligands. So these numbers don't say whether a real film grows. No barrier in a layer has been checked against a measurement. Forty cases on layers were searched again, from another seed and with twice the effort. In r²SCAN+rVV10, 76 bound states moved by 0.06 eV on average (5% of the binding), and three were lower by 0.2 to 0.9 eV. 126 reactions' tops moved by 0.15 eV (13% of their mean distance from the gas's level): 12 were lower by 0.2 to 1.3 eV, and 14 higher by 0.2 to 1.0. So the fastest rate at 250 °C moved over a hundredfold on 17 of 75 faces. Both searches share their potentials and their rules for sites, and can miss the same path. These are calculated steps on ideal slabs, and no forecast of whether or where a film grows, even where the methods agree. A rule that we built on such steps called 22 of 50 published cases of selective deposition rightly (44%), where always saying “no selectivity” gets 25."], "members": [{"member": "Hf(NMe₂)₄ [tetrakis(dimethylamido)hafnium]", "r²SCAN+rVV10": -0.77, "rev-vdW-DF2": -0.63, "optB88-vdW": -1.0, "HSE06-D3(BJ)": -0.74}, {"member": "MoCl₅ [molybdenum pentachloride]", "r²SCAN+rVV10": -0.67, "rev-vdW-DF2": -0.57, "optB88-vdW": -0.86, "HSE06-D3(BJ)": -0.77}, {"member": "MoO₂Cl₂ [dichlorodioxomolybdenum]", "r²SCAN+rVV10": -0.52, "rev-vdW-DF2": -0.44, "optB88-vdW": -0.66, "HSE06-D3(BJ)": -0.61, "ωB97M-V": -0.56}, {"member": "Ru(EtCp)₂ [bis(ethylcyclopentadienyl)ruthenium]", "r²SCAN+rVV10": -0.81, "rev-vdW-DF2": -0.71, "optB88-vdW": -1.09, "HSE06-D3(BJ)": -0.78, "ωB97M-V": -0.98}]}, {"quantity": "the energy of the fastest reaction's top on the full layer, from the reactants, in eV", "methods_and_checks": ["Plane-wave PAW DFT on slabs in the DFT code. Learned potentials proposed the structures, r²SCAN+rVV10 converged them, and any other method is a single point on those. Energies have no zero-point terms. Each member has the fastest of its searched reactions, by transition-state theory at 250 °C and 10 Pa, so the sort can change along the series. A product can fall back until its by-product leaves, or until a further step uses it up, which is assumed to take a second. An H atom that splits off an arriving molecule on a metal is assumed not to return. The layer is one packing in a small periodic cell, on an ideal slab, and a missing molecule repeats in every cell. A real layer has a range of gaps, and boundaries and dirt, and can spread aside to make room. A co-reactant can also change it, as by hydrolysing a silane's remaining ligands. So these numbers don't say whether a real film grows. No barrier in a layer has been checked against a measurement. Forty cases on layers were searched again, from another seed and with twice the effort. In r²SCAN+rVV10, 76 bound states moved by 0.06 eV on average (5% of the binding), and three were lower by 0.2 to 0.9 eV. 126 reactions' tops moved by 0.15 eV (13% of their mean distance from the gas's level): 12 were lower by 0.2 to 1.3 eV, and 14 higher by 0.2 to 1.0. So the fastest rate at 250 °C moved over a hundredfold on 17 of 75 faces. Both searches share their potentials and their rules for sites, and can miss the same path. These are calculated steps on ideal slabs, and no forecast of whether or where a film grows, even where the methods agree. A rule that we built on such steps called 22 of 50 published cases of selective deposition rightly (44%), where always saying “no selectivity” gets 25."], "members": [{"member": "Hf(NMe₂)₄ [tetrakis(dimethylamido)hafnium]", "note": "[C₄H₁₀O₃P]H* + Hf(NMe₂)₄ → [C₄H₁₀O₃P]Hf(NMe₂)₃* + HNMe₂, where the inhibitor's group is in square brackets. Its product has no bond to the surface, and may desorb. Somewhere on its path other bonds changed too, or an inhibitor was pushed up.", "r²SCAN+rVV10": -0.46, "rev-vdW-DF2": -0.17, "optB88-vdW": -0.66, "HSE06-D3(BJ)": -0.29}, {"member": "MoO₂Cl₂ [dichlorodioxomolybdenum]", "note": "[C₄H₁₀O₃P]H* + MoO₂Cl₂ → [C₄H₁₀O₃P]MoO₂Cl* + HCl, where the inhibitor's group is in square brackets. Somewhere on its path other bonds changed too, or an inhibitor was pushed up.", "r²SCAN+rVV10": 0.24, "rev-vdW-DF2": 0.49, "optB88-vdW": 0.24, "HSE06-D3(BJ)": 0.26, "ωB97M-V": 0.22}, {"member": "Ru(EtCp)₂ [bis(ethylcyclopentadienyl)ruthenium]", "note": "[C₄H₁₀O₃P]H* + Ru(EtCp)₂ → [C₄H₁₀O₃P]Ru(EtCp)* + EtCpH, where the inhibitor's group is in square brackets.", "r²SCAN+rVV10": 2.26, "rev-vdW-DF2": 2.5, "optB88-vdW": 2.03, "HSE06-D3(BJ)": 2.54, "ωB97M-V": 2.32}]}, {"quantity": "the whole precursor's adsorption energy on the layer with one molecule missing, in eV", "methods_and_checks": ["Plane-wave PAW DFT on slabs in the DFT code. Learned potentials proposed the structures, r²SCAN+rVV10 converged them, and any other method is a single point on those. Energies have no zero-point terms. Each member has the fastest of its searched reactions, by transition-state theory at 250 °C and 10 Pa, so the sort can change along the series. A product can fall back until its by-product leaves, or until a further step uses it up, which is assumed to take a second. An H atom that splits off an arriving molecule on a metal is assumed not to return. The layer is one packing in a small periodic cell, on an ideal slab, and a missing molecule repeats in every cell. A real layer has a range of gaps, and boundaries and dirt, and can spread aside to make room. A co-reactant can also change it, as by hydrolysing a silane's remaining ligands. So these numbers don't say whether a real film grows. No barrier in a layer has been checked against a measurement. Forty cases on layers were searched again, from another seed and with twice the effort. In r²SCAN+rVV10, 76 bound states moved by 0.06 eV on average (5% of the binding), and three were lower by 0.2 to 0.9 eV. 126 reactions' tops moved by 0.15 eV (13% of their mean distance from the gas's level): 12 were lower by 0.2 to 1.3 eV, and 14 higher by 0.2 to 1.0. So the fastest rate at 250 °C moved over a hundredfold on 17 of 75 faces. Both searches share their potentials and their rules for sites, and can miss the same path. These are calculated steps on ideal slabs, and no forecast of whether or where a film grows, even where the methods agree. A rule that we built on such steps called 22 of 50 published cases of selective deposition rightly (44%), where always saying “no selectivity” gets 25."], "members": [{"member": "Hf(NMe₂)₄ [tetrakis(dimethylamido)hafnium]", "r²SCAN+rVV10": -0.83, "rev-vdW-DF2": -0.79, "optB88-vdW": -1.15, "HSE06-D3(BJ)": -0.9, "ωB97M-V": -0.92}, {"member": "MoCl₅ [molybdenum pentachloride]", "r²SCAN+rVV10": -0.69, "rev-vdW-DF2": -0.63, "optB88-vdW": -0.91, "HSE06-D3(BJ)": -0.83}, {"member": "MoO₂Cl₂ [dichlorodioxomolybdenum]", "r²SCAN+rVV10": -1.02, "rev-vdW-DF2": -0.52, "optB88-vdW": -0.75, "HSE06-D3(BJ)": -1.02}, {"member": "Ru(EtCp)₂ [bis(ethylcyclopentadienyl)ruthenium]", "r²SCAN+rVV10": -0.97, "rev-vdW-DF2": -0.9, "optB88-vdW": -1.29, "HSE06-D3(BJ)": -0.97, "ωB97M-V": -1.12}]}, {"quantity": "the energy of the fastest reaction's top on the layer with one molecule missing, from the reactants, in eV", "methods_and_checks": ["Plane-wave PAW DFT on slabs in the DFT code. Learned potentials proposed the structures, r²SCAN+rVV10 converged them, and any other method is a single point on those. Energies have no zero-point terms. Each member has the fastest of its searched reactions, by transition-state theory at 250 °C and 10 Pa, so the sort can change along the series. A product can fall back until its by-product leaves, or until a further step uses it up, which is assumed to take a second. An H atom that splits off an arriving molecule on a metal is assumed not to return. The layer is one packing in a small periodic cell, on an ideal slab, and a missing molecule repeats in every cell. A real layer has a range of gaps, and boundaries and dirt, and can spread aside to make room. A co-reactant can also change it, as by hydrolysing a silane's remaining ligands. So these numbers don't say whether a real film grows. No barrier in a layer has been checked against a measurement. Forty cases on layers were searched again, from another seed and with twice the effort. In r²SCAN+rVV10, 76 bound states moved by 0.06 eV on average (5% of the binding), and three were lower by 0.2 to 0.9 eV. 126 reactions' tops moved by 0.15 eV (13% of their mean distance from the gas's level): 12 were lower by 0.2 to 1.3 eV, and 14 higher by 0.2 to 1.0. So the fastest rate at 250 °C moved over a hundredfold on 17 of 75 faces. Both searches share their potentials and their rules for sites, and can miss the same path. These are calculated steps on ideal slabs, and no forecast of whether or where a film grows, even where the methods agree. A rule that we built on such steps called 22 of 50 published cases of selective deposition rightly (44%), where always saying “no selectivity” gets 25."], "members": [{"member": "Hf(NMe₂)₄ [tetrakis(dimethylamido)hafnium]", "note": "[C₄H₁₀O₃P]H* + Hf(NMe₂)₄ → [C₄H₁₀O₃P]Hf(NMe₂)₃* + HNMe₂, where the inhibitor's group is in square brackets. Its top is a constrained structure, and no saddle. Somewhere on its path other bonds changed too, or an inhibitor was pushed up.", "r²SCAN+rVV10": -0.81, "rev-vdW-DF2": -0.61, "optB88-vdW": -1.04, "HSE06-D3(BJ)": -0.72, "ωB97M-V": -0.86}, {"member": "MoCl₅ [molybdenum pentachloride]", "note": "[C₄H₁₀O₃P]H* + MoCl₅ → [C₄H₁₀O₃P]MoCl₄* + HCl, where the inhibitor's group is in square brackets. Somewhere on its path other bonds changed too, or an inhibitor was pushed up.", "r²SCAN+rVV10": 0.25, "rev-vdW-DF2": 0.29, "optB88-vdW": -0.01, "HSE06-D3(BJ)": 0.19}, {"member": "MoO₂Cl₂ [dichlorodioxomolybdenum]", "note": "O–H* + MoO₂Cl₂ → O–MoO₂Cl* + HCl. Its top is a constrained structure, and no saddle. Somewhere on its path other bonds changed too, or an inhibitor was pushed up.", "r²SCAN+rVV10": 0.17, "rev-vdW-DF2": 0.53, "optB88-vdW": 0.28, "HSE06-D3(BJ)": 0.17}, {"member": "Ru(EtCp)₂ [bis(ethylcyclopentadienyl)ruthenium]", "note": "[C₄H₁₀O₃P]H* + Ru(EtCp)₂ → [C₄H₁₀O₃P]Ru(EtCp)* + EtCpH, where the inhibitor's group is in square brackets. Its top is a constrained structure, and no saddle. Somewhere on its path other bonds changed too, or an inhibitor was pushed up.", "r²SCAN+rVV10": 2.06, "rev-vdW-DF2": 2.05, "optB88-vdW": 1.6, "HSE06-D3(BJ)": 2.27, "ωB97M-V": 2.29}]}]}